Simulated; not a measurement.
{"formula": "YIn4", "space_group": "Imma", "property": "plasma frequency and Fermi velocity", "method": {"name": "r²SCAN", "program": "The DFT code and BoltzTraP2 26.3.1", "known_error": "In our tests on 28 metals, its plasma frequencies missed the measured ones by 13% in the median and were mostly too high, most of all in the magnets Fe and FeSn, at 1.7 and 2.6 times the measured."}, "notes": ["BoltzTraP2 interpolated the bands from 2800 irreducible k-points. The sums over the Fermi surface are at 300 K, without spin–orbit coupling. The plasma frequency is Drude's, unscreened. All electrons are taken to have one mean free path λ, which isn't calculated. Correlations that make electrons heavier are left out."], "values": {"plasma_frequency_eV": 4.28, "rms_fermi_velocity_1e5_m_per_s": 7.18, "resistivity_times_mean_free_path_1e-16_ohm_m2": 20.9, "lowest_plasma_frequency_eV": 4.17, "highest_plasma_frequency_eV": 4.38, "resistivity_times_mean_free_path_along_best_axis_1e-16_ohm_m2": 20.2, "resistivity_times_mean_free_path_along_worst_axis_1e-16_ohm_m2": 22.2}, "structure": {"cell": {"a": 4.798, "b": 6.642, "c": 15.705}, "sites": [["Y", "4e", 0, 0.25, 0.3992], ["In", "4a", 0, 0, 0], ["In", "4e", 0, 0.25, 0.6071], ["In", "8h", 0, 0.0087, 0.8032]], "relaxed_in": "r²SCAN", "starting_structure": "a guess, made by putting other elements into a structure that a learned potential had relaxed, and scaling its cell"}, "ground_state": {"method": "r²SCAN", "program": "dft", "energy_above_hull_meV_per_atom": 59, "magnetic_order": "none"}, "notes_on_the_results": {"notes": ["The plasma frequency is 4.38 eV along a, 4.29 along b and 4.17 along c, with a root mean square of 4.28. On their own k-mesh, these sums have 0.34 states per eV and atom at the Fermi level.", "The resistivity times λ is 20.2 × 10⁻¹⁶ Ω m² along a, 20.6 along b and 22.2 along c, with a harmonic mean of 20.9."]}, "run_times": {"this_property": ["r²SCAN single point with band energies, 10 runs (10 atoms, 200 k-points): from 8 s (bands at 65 k-points) to 45 s (bands at 1,400 k-points) on 16 vCPUs (AMD EPYC), summing to 4.0 min.", "BoltzTraP2, band interpolation and Boltzmann transport, 5 runs (10 atoms, 5 bands): from 5 s (65 irreducible k-points) to 50 s (2,800 irreducible k-points) on 4 vCPUs (AMD EPYC), summing to 76 s.", "Together these used 68 vCPU-minutes."]}}